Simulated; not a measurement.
{"material": "P4₂/mnm TaO₂(100) on Cm AlGa₃N₄(010) [wurtzite (11-20)]", "family": "metals on semiconductors and insulators", "design": {"substrate": "AlGa3N4", "film": "TaO2", "fit": 1}, "method": "One abrupt interface between two stoichiometric slabs in vacuum, at 0 K, with the film strained to the substrate. Indices are on the axes of each space group's standard setting. Each crystal was relaxed beforehand in r²SCAN+rVV10 in VASP. The learned potential PET-MAD ranked its faces and endings, and with D3 chose the arrangement, and but for magnetic metals and some other magnets set the film's thinning and inner displacements and each slab's far face, which DFT holds as they are. r²SCAN+rVV10 in our DFT code (PAW, 480 eV, dipole correction) relaxed up to 6 Å on each side of the interface, and the same atoms of each slab alone, for up to three pairs of endings. The values are those of the pair with the highest work of separation less the cost of its two cuts, which is the potential's less what the bare slabs gain in DFT. Band edges are those of the unstrained bulk crystals in HSE06, plus any spin–orbit shift from r²SCAN in VASP, lined up by the atoms' potentials in each slab's middle, and followed to the interface along any field there.", "check_against_measurements": {"summary": "The barriers were compared with published measurements on 249 pairs, whatever face was measured and with a pair's two barriers related by its measured gap, and were 0.45 eV off for electrons and 0.53 for holes (root mean square), with the largest misses on wide gaps. Their differences between two substrates under one metal beat predicting none, though for electrons only narrowly without the gaps of over 5 eV, but those between two metals on one substrate didn't: they were 0.44 eV off against 0.38, though 70% of those measured at 0.2 eV or more had the right sign. The works were compared with those of 62 pairs, mostly from liquid drops on ceramics or glass and then raised by 28% (the median by which the solid metals' calculated surface energies exceed their liquids' measured surface tensions), and were 0.76 J/m² too high on average, most of all on nitrides, SiC and diamond, and their differences were worse than predicting none (1.04 against 0.54 J/m²). The dipole is unchecked. Where two metals' barriers were calculated to differ by 0.65 eV or more, the measured difference was typically a third of that, so a ranking of metals is the calculation's, and may not hold in real contacts. The 25 electron barriers that were calculated at 0.6 eV or less, with 1.5 eV or more for holes, were 0.5 eV too low on average. About a fifth of the library was added after this comparison: most of its magnets, ordered alloys and semimetals, every crystal of over 24 atoms, and those with Pr, Nd or a noble gas. Eleven electron barriers with those metals, seven of them Cr's, were then 0.77 eV off, or 0.43 without Cr on BN, which was 2.2 eV too low. Three more were stopped unfinished.", "properties": {"electron barrier": {"bar": "missed, with an error in a change of substrate of 0.63 eV, against a bar of 0.40 and 1.31 for predicting no change", "least_change_taken_as_resolved": "0.65 eV"}, "hole barrier": {"bar": "missed, with an error in a change of substrate of 0.80 eV, against a bar of 0.40 and 1.71 for predicting no change", "least_change_taken_as_resolved": "0.8 eV"}}, "failed": {"a barrier's change between two metals on one substrate": "an error of 0.44 eV, against a bar of 0.40 and 0.38 for predicting no change", "work of separation": "an error in a change of 1.04 J/m², against a bar of 0.45 and 0.54 for predicting no change"}}, "known_limit": "Against measurements of liquid metals on crystals with a gap, this method's works of separation did worse than predicting no change. They are those of ideal, clean faces, and can be many times the measured ones, above all on diamond, SiC and nitrides. Our DFT code often warns that a k-mesh, which is shifted off Γ, lacks the crystal's symmetry. For 107 bulk crystals with that warning, the HSE06 gaps were within 0.1 eV of VASP's. Its effect on the slabs is untested.", "warnings": ["AlGa₃N₄ is a small ordered cell, which stands for a crystal whose mixed atoms are usually disordered. Its gap and band edges may differ from a random one's by a few tenths of an eV.", "Nothing tests how far the two crystals would react in time, or whether this interface could be grown. Other faces, endings or oxygen contents can give very different values."], "caution": "Some of these results are doubtful; see the notes after them.", "substrate": {"formula": "AlGa3N4", "space_group": "Cm", "lattice_lengths_A": [11.642, 3.161, 5.475], "face": "(010)", "cells_in_the_ending": 1, "outer_planes_before_relaxing": "AlGa₃N₄, AlGa₃N₄ at 1.6 Å", "on_the_relaxed_bare_face": "each element's outermost atom lies at a depth of 0.0 Å for N, 0.2 Å for Ga and 0.3 Å for Al", "hse06_gap_eV": 3.73, "r2scan_rvv10_gap_without_spin_orbit_coupling_eV": 2.87, "spin_orbit_coupling_included": true, "bare_ionisation_energy_eV": 6.68, "bare_electron_affinity_eV": 2.95}, "film": {"formula": "TaO2", "space_group": "P4_2/mnm", "lattice_lengths_A": [4.948, 4.948, 2.853], "face": "(100)", "cells_in_the_ending": 1, "outer_planes_before_relaxing": "O, Ta at 1.1 Å, O at 2.1 Å, O at 2.5 Å", "on_the_relaxed_bare_face": "each element's outermost atom lies at a depth of 0.0 Å for O and 1.4 Å for Ta", "note": "The lattice lengths are the unstrained crystal's, and the bare levels the strained film's.", "bare_work_function_eV": 5.15}, "fit": "4 cells of TaO₂(100) on 1 of AlGa₃N₄(010), with [001] along [001], in 56.3 Å² and 156 atoms; the film is strained by +3.8% and −4.0% in the plane and −0.5% along its normal", "values": {"electron_barrier_eV": 0.24, "hole_barrier_eV": 3.49, "work_of_separation_J_per_m2": 2.61, "shortest_distance_across_A": 1.78, "interface_dipole_eV": 1.96}, "standard_errors": {"electron_barrier_eV": 0.2, "hole_barrier_eV": 0.2, "interface_dipole_eV": 0.2}, "definitions": {"electron_barrier_eV": "The substrate's conduction edge less the Fermi level.", "hole_barrier_eV": "The Fermi level less the substrate's valence edge.", "work_of_separation_J_per_m2": "The energy to part the interface into two relaxed slabs, with the film still strained.", "shortest_distance_across_A": "The shortest distance between an atom of the substrate and one of the film.", "interface_dipole_eV": "How far joining raises the film's levels against the substrate's, from where a common vacuum level puts them.", "standard_errors": "Rough allowances for tied endings, a field in a slab, charge in r²SCAN's bands or a semimetal's gap on the k-mesh. They aren't statistical, and leave out the method's own error."}, "search": ["the learned potential PET-MAD, with D3's dispersion, relaxed 32 placings, and has a work of separation of 2.51 J/m² for this one", "AlGa₃N₄ ends, before relaxing and in one cell of its face, in AlGa₃N₄, AlGa₃N₄ at 1.6 Å", "TaO₂ ends, before relaxing and in one cell of its face, in O, Ta at 1.1 Å, O at 2.1 Å, O at 2.5 Å", "AlGa₃N₄'s indices are on its ordered cell's axes, and its (010) is the (11-20) face of its parent wurtzite"], "other_endings": [], "bonding": "shortest distance across 1.78 Å (O–Al, the film's atom first); contacts within 1.17 times their covalent radii and 0.7 Å of both atoms' shortest: O–Al 1.8 per nm² at 1.78 Å, O–Ga 5.3 per nm² at 1.83–1.91 Å, Ta–N 7.1 per nm² at 2.10–2.24 Å", "structure": {"cell_A": [[5.475, 0.0, 0.0], [0.001, 10.274, 0.0], [0.0, 0.0, 44.8]], "symbols": "Ga Ga Ga Al N N N N Ga Ga Ga Al N N N N Ga Ga Ga Al N N N N Ga Ga Ga Al N N N N Ga Ga Ga Al N N N N Ga Ga Ga Al N N N N Ga Ga Ga Al N N N N Ga Ga Ga Al N N N N Ga Ga Ga Al N N N N Ga Ga Ga Al N N N N Ga Ga Ga Al N N N N Ga Ga Ga Al N N N N O Ta O O Ta O O Ta O O Ta O O Ta O O Ta O O Ta O O Ta O O Ta O O Ta O O Ta O O Ta O O Ta O O Ta O O Ta O O Ta O O Ta O O Ta O O Ta O O Ta O", "substrate_atoms": 96, "positions_from_the_learned_potential_A": [[2.54, 5.03, 7.35], [1.08, 2.45, 7.36], [2.56, 10.17, 7.35], [1.09, 7.61, 7.38], [2.76, 3.22, 7.21], [0.88, 0.65, 7.1], [2.71, 8.36, 7.15], [0.9, 5.85, 7.14], [5.45, 0.0, 8.67], [3.67, 7.72, 8.68], [5.46, 5.15, 8.67], [3.66, 2.59, 8.7], [0.04, 8.32, 8.73], [3.65, 5.78, 8.71], [5.44, 3.2, 8.72], [3.65, 0.69, 8.71], [2.73, 5.14, 10.32], [0.92, 2.58, 10.33], [2.74, 0.01, 10.32], [0.92, 7.72, 10.32], [2.78, 3.17, 10.31], [0.9, 0.63, 10.29], [2.71, 8.34, 10.3], [0.91, 5.81, 10.29], [5.48, 10.27, 11.88], [3.65, 7.72, 11.88], [0.01, 5.16, 11.88], [3.65, 2.59, 11.88], [0.04, 8.31, 11.88], [3.65, 5.77, 11.88], [5.44, 3.21, 11.88], [3.66, 0.69, 11.88], [2.74, 5.14, 13.46], [0.91, 2.58, 13.46], [2.75, 0.02, 13.46], [0.92, 7.72, 13.46], [2.78, 3.17, 13.46], [0.91, 0.64, 13.46], [2.7, 8.34, 13.46], [0.92, 5.83, 13.46], [5.48, 10.27, 15.04], [3.65, 7.72, 15.04], [0.01, 5.16, 15.04], [3.65, 2.59, 15.04], [0.04, 8.31, 15.04], [3.65, 5.77, 15.04], [5.44, 3.21, 15.04], [3.66, 0.69, 15.04], [2.74, 5.14, 16.62], [0.91, 2.58, 16.62], [2.75, 0.02, 16.62], [0.92, 7.72, 16.62], [2.78, 3.17, 16.62], [0.91, 0.64, 16.62], [2.7, 8.34, 16.62], [0.92, 5.83, 16.62], [5.48, 10.27, 18.2], [3.65, 7.72, 18.2], [0.01, 5.16, 18.2], [3.65, 2.59, 18.2], [0.04, 8.31, 18.2], [3.65, 5.77, 18.2], [5.44, 3.21, 18.2], [3.66, 0.69, 18.2], [2.74, 5.13, 19.76], [0.91, 2.58, 19.77], [2.74, 0.02, 19.76], [0.93, 7.72, 19.77], [2.77, 3.17, 19.8], [0.91, 0.65, 19.79], [2.71, 8.35, 19.79], [0.93, 5.83, 19.78], [5.46, 10.26, 21.31], [3.68, 7.72, 21.31], [0.0, 5.15, 21.3], [3.64, 2.57, 21.35], [0.06, 8.31, 21.38], [3.66, 5.77, 21.38], [5.42, 3.2, 21.4], [3.65, 0.67, 21.4], [2.72, 5.09, 22.89], [0.87, 2.57, 22.97], [2.71, 0.01, 22.94], [0.97, 7.72, 22.95], [2.74, 3.15, 22.95], [0.9, 0.65, 22.9], [2.74, 8.33, 22.93], [0.94, 5.82, 22.88], [5.38, 0.01, 24.35], [3.82, 7.66, 24.31], [5.46, 5.09, 24.32], [3.54, 2.51, 24.52], [0.15, 8.31, 24.55], [3.68, 5.74, 24.58], [5.33, 3.15, 24.69], [3.57, 0.63, 24.65], [1.59, 3.68, 37.7], [0.23, 3.4, 36.36], [1.59, 7.28, 35.53], [0.23, 4.87, 35.15], [1.6, 5.94, 33.97], [0.23, 7.1, 32.96], [1.59, 4.48, 32.67], [0.23, 3.39, 31.54], [1.61, 7.46, 30.4], [0.22, 4.87, 30.21], [1.54, 5.97, 29.12], [0.25, 7.01, 27.8], [1.7, 4.3, 27.92], [0.56, 3.32, 26.69], [0.92, 0.37, 25.86], [1.59, 8.81, 37.7], [0.23, 8.54, 36.36], [1.59, 2.14, 35.53], [0.23, 10.0, 35.15], [1.6, 0.81, 33.97], [0.23, 1.96, 32.96], [1.59, 9.62, 32.67], [0.23, 8.53, 31.54], [1.6, 2.32, 30.4], [0.15, 10.05, 30.29], [1.5, 0.81, 29.16], [0.17, 1.92, 27.89], [1.54, 9.37, 27.99], [0.2, 8.62, 26.72], [1.11, 5.46, 25.75], [4.33, 3.68, 37.7], [2.96, 3.4, 36.36], [4.33, 7.28, 35.53], [2.96, 4.87, 35.15], [4.33, 5.94, 33.97], [2.97, 7.1, 32.96], [4.33, 4.48, 32.67], [2.96, 3.39, 31.54], [4.33, 7.45, 30.33], [3.03, 4.9, 30.15], [4.44, 5.97, 29.09], [2.99, 6.51, 27.72], [4.55, 4.44, 27.32], [2.88, 5.13, 26.33], [3.49, 8.36, 25.99], [4.33, 8.81, 37.7], [2.96, 8.54, 36.36], [4.33, 2.14, 35.53], [2.96, 10.0, 35.15], [4.33, 0.81, 33.97], [2.97, 1.96, 32.96], [4.33, 9.62, 32.67], [2.96, 8.53, 31.54], [4.32, 2.37, 30.37], [2.96, 10.05, 30.21], [4.36, 0.86, 29.14], [2.87, 1.34, 27.76], [4.43, 9.73, 27.69], [2.72, 10.05, 26.42], [2.49, 3.23, 25.8]], "relaxed_positions_A": [[2.54, 5.03, 7.35], [1.08, 2.45, 7.36], [2.56, 10.17, 7.35], [1.09, 7.61, 7.38], [2.76, 3.22, 7.21], [0.88, 0.65, 7.1], [2.71, 8.36, 7.15], [0.9, 5.85, 7.14], [5.45, 0.0, 8.67], [3.67, 7.72, 8.68], [5.46, 5.15, 8.67], [3.66, 2.59, 8.7], [0.04, 8.32, 8.73], [3.65, 5.78, 8.71], [5.44, 3.2, 8.72], [3.65, 0.69, 8.71], [2.73, 5.14, 10.32], [0.92, 2.58, 10.33], [2.74, 0.01, 10.32], [0.92, 7.72, 10.32], [2.78, 3.17, 10.31], [0.9, 0.63, 10.29], [2.71, 8.34, 10.3], [0.91, 5.81, 10.29], [5.48, 10.27, 11.88], [3.65, 7.72, 11.88], [0.01, 5.16, 11.88], [3.65, 2.59, 11.88], [0.04, 8.31, 11.88], [3.65, 5.77, 11.88], [5.44, 3.21, 11.88], [3.66, 0.69, 11.88], [2.74, 5.14, 13.46], [0.91, 2.58, 13.46], [2.75, 0.02, 13.46], [0.92, 7.72, 13.46], [2.78, 3.17, 13.46], [0.91, 0.64, 13.46], [2.7, 8.34, 13.46], [0.92, 5.83, 13.46], [5.48, 10.27, 15.04], [3.65, 7.72, 15.04], [0.01, 5.16, 15.04], [3.65, 2.59, 15.04], [0.04, 8.31, 15.04], [3.65, 5.77, 15.04], [5.44, 3.21, 15.04], [3.66, 0.69, 15.04], [2.74, 5.14, 16.62], [0.91, 2.58, 16.62], [2.75, 0.02, 16.62], [0.92, 7.72, 16.62], [2.78, 3.17, 16.62], [0.91, 0.64, 16.62], [2.7, 8.34, 16.62], [0.92, 5.83, 16.62], [5.48, 10.27, 18.2], [3.65, 7.72, 18.2], [0.01, 5.16, 18.2], [3.65, 2.59, 18.2], [0.04, 8.31, 18.2], [3.65, 5.77, 18.2], [5.44, 3.21, 18.2], [3.66, 0.69, 18.2], [2.74, 5.14, 19.78], [0.91, 2.58, 19.79], [2.74, 0.02, 19.79], [0.92, 7.73, 19.79], [2.77, 3.18, 19.77], [0.91, 0.64, 19.78], [2.71, 8.35, 19.78], [0.93, 5.83, 19.77], [5.47, 10.27, 21.35], [3.67, 7.72, 21.34], [0.02, 5.16, 21.34], [3.64, 2.58, 21.34], [0.06, 8.31, 21.38], [3.66, 5.78, 21.36], [5.43, 3.21, 21.37], [3.65, 0.68, 21.38], [2.75, 5.13, 22.94], [0.88, 2.59, 22.99], [2.73, 0.03, 22.97], [0.95, 7.74, 23.0], [2.74, 3.17, 22.89], [0.9, 0.66, 22.91], [2.73, 8.35, 22.92], [0.94, 5.83, 22.89], [5.43, 0.09, 24.47], [3.78, 7.68, 24.36], [5.52, 5.12, 24.43], [3.56, 2.54, 24.47], [0.1, 8.4, 24.55], [3.72, 5.76, 24.54], [5.35, 3.18, 24.58], [3.58, 0.66, 24.64], [1.53, 3.6, 37.83], [0.17, 3.32, 36.48], [1.53, 7.2, 35.65], [0.17, 4.79, 35.27], [1.54, 5.87, 34.1], [0.17, 7.02, 33.08], [1.53, 4.4, 32.79], [0.17, 3.31, 31.66], [1.56, 7.32, 30.49], [0.2, 4.7, 30.23], [1.52, 5.85, 29.21], [0.22, 6.94, 27.92], [1.64, 4.22, 27.77], [0.63, 2.97, 26.63], [0.99, 0.97, 25.81], [1.53, 8.73, 37.83], [0.17, 8.46, 36.48], [1.53, 2.06, 35.65], [0.17, 9.92, 35.27], [1.54, 0.73, 34.1], [0.17, 1.88, 33.08], [1.53, 9.54, 32.79], [0.17, 8.45, 31.66], [1.53, 2.19, 30.55], [0.07, 9.91, 30.31], [1.46, 0.75, 29.28], [0.12, 1.9, 28.1], [1.43, 9.4, 27.97], [0.1, 8.5, 26.79], [1.25, 5.77, 25.67], [4.27, 3.6, 37.83], [2.9, 3.32, 36.48], [4.27, 7.2, 35.65], [2.9, 4.79, 35.27], [4.27, 5.87, 34.1], [2.91, 7.02, 33.08], [4.27, 4.4, 32.79], [2.9, 3.31, 31.66], [4.28, 7.36, 30.48], [2.97, 4.75, 30.21], [4.39, 5.93, 29.27], [3.03, 6.37, 27.81], [4.6, 4.21, 26.94], [2.88, 5.11, 26.35], [3.45, 8.37, 26.03], [4.27, 8.73, 37.83], [2.9, 8.46, 36.48], [4.27, 2.06, 35.65], [2.9, 9.92, 35.27], [4.27, 0.73, 34.1], [2.91, 1.88, 33.08], [4.27, 9.54, 32.79], [2.9, 8.45, 31.66], [4.27, 2.24, 30.5], [2.88, 9.89, 30.27], [4.21, 0.78, 29.24], [2.77, 1.36, 27.79], [4.39, 9.78, 27.63], [2.57, 10.1, 26.43], [2.44, 3.27, 25.65]], "largest_force_eV_per_A": 0.03}, "notes_on_the_results": {"warnings": ["The Fermi level has reached r²SCAN's own conduction band, whose carriers hold it back, so the barriers are less sure. The edges are read just behind the relaxed atoms.", "The joined cell has rearranged, moving an atom of O in TaO₂ by 3.9 Å, and another search could end elsewhere.", "The crystals have begun to react or mix, and the values include that. These atoms have lost at least half of their shortest bonds to their own crystal, and are bonded to the other: 1 O of TaO₂ (from Ta to Ga).", "Alone, the slab of TaO₂ has rearranged, moving an atom of O by 1.2 Å. Its bare levels are that slab's, and the work is measured against it."]}, "run_times": ["structure search with the learned potential PET-MAD and D3 (156 atoms): 494 s on 16 vCPUs (AMD EPYC).", "r²SCAN+rVV10 potentials and edges of a bulk crystal in our DFT code (8 atoms): 8 s on 16 vCPUs (Intel Xeon).", "HSE06 band edges of a bulk crystal in our DFT code (8 atoms): 14 s on 16 vCPUs (Intel Xeon).", "r²SCAN+rVV10 relaxation of a slab in our DFT code, 3 runs (60 to 156 atoms): 120 to 1,196 s each on 16 vCPUs (AMD EPYC, Intel Xeon).", "r²SCAN+rVV10 single point of a slab in our DFT code, 3 runs (60 to 156 atoms): 61 to 678 s each on 16 vCPUs (Intel Xeon)."]}